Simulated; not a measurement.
{"formula": "GdNb6Cl18", "space_group": "R-3", "property": "magnetic ordering temperature, exchange couplings and magnons", "method": {"name": "r²SCAN+rVV10 fit to collinear orders' energies, with a classical Monte Carlo", "program": "The DFT code and UppASD 6.0.2", "known_error": "Our tests had too few crystals with such spins to give its error."}, "notes": ["These values belong to the calculated collinear order, which may well not be the real one, and another order would have others.", "The couplings are from the energies of collinear orders, with the relaxed crystal held. 6 runs were made, in cells of up to 50 atoms. The k-meshes have 18 to 25 points.", "The Curie–Weiss temperature is much rougher than an ordering temperature, and can have the wrong sign where couplings compete.", "With the same couplings, quantum spins S would have mean-field and Curie–Weiss temperatures (S + 1)/S times as large as these classical ones.", "The model leaves out the spins' dipolar energy, which matters where they order at a few kelvin.", "The remaining notes are on the crystal's structure and ground state.", "r²SCAN+rVV10 can choose the wrong magnetic order, or give one to a crystal that really has none."], "caution": "Some of these results are doubtful; see the notes after them.", "structure": {"cell": {"a": 9.257, "c": 25.424}, "sites": [["Gd", "3a", 0, 0, 0], ["Nb", "18f", 0.0391, 0.2002, 0.5474], ["Cl", "18f", 0.0363, 0.2525, 0.9397], ["Cl", "18f", 0.0451, 0.2321, 0.3902], ["Cl", "18f", 0.0578, 0.2472, 0.1672]], "relaxed_in": "r²SCAN+rVV10", "starting_structure": "a guess, made by putting other elements into another crystal's structure, and relaxing or resizing it with learned potentials"}, "values": {"curie_temperature_K": null}, "ground_state": {"method": "r²SCAN+rVV10", "program": "dft", "energy_above_hull_meV_per_atom": 7, "magnetic_order": "ferromagnetic", "kind_of_order_is_decided_in_this_method": false}, "notes_on_the_results": {"notes": ["The fit is too poor for any of the figures below to be given as a value. Such a misfit comes from couplings of more than two spins, from orbitals that are filled differently in different orders, or from longer couplings than could be fitted.", "They are fitted to E = −Σ J e·e over pairs of unit vectors, so a positive J favours parallel spins. There are 2 couplings, out to 10.0 Å, which take in those of longer bonds. Of the couplings, 1 is too small to tell from none, and taken as none. The fit misses the energies by 0.10 meV per spin, where those energies span 0.31 meV per spin. The spins are Gd 7.3 μB, by the orders' net moments.", "The chief couplings in meV, each with the first atom's number of such neighbours: Gd–Gd −0.04 (6 at 9.26 Å).", "All of one atom's couplings add up to: Gd −0.25 meV.", "Cooled in UppASD, the model ends in a spiral or canted state, 0.19 meV per spin below this order. In that state the Gd–Gd pairs at 9.26 Å that are parallel in this order have a mean cosine of −0.50. The gain is under twice what the fit misses its own energies by, so it doesn't show which state is really lower.", "In a classical Monte Carlo (UppASD) the cooled state orders at 0.15 K, against 0.49 K in mean field. That state isn't the collinear order that was calculated. In one direction its order has next to no stiffness, since its layers or chains are hardly coupled or since couplings cancel, and a lone layer or chain of such spins never quite orders. So the Monte Carlo's figure is only an estimate: the temperature at which the order spreads across the finite sample that was simulated, or across one of its layers. Whether and where the real crystal orders would depend on its anisotropy and on quantum fluctuations, which are left out. The Curie–Weiss temperature is −0.97 K for these classical spins.", "The remaining notes are on the crystal's structure and ground state.", "The magnetic order is undecided, since the lowest states are too close to rank with confidence. The spins lie 9.3 Å or more apart and hardly couple, so they would be paramagnetic at all but the lowest temperatures.", "In r²SCAN+rVV10, a gap as narrow as this crystal's is often half the real one, or less."]}, "run_times": {"this_property": ["r²SCAN+rVV10 single point, 6 runs (50 atoms, spin-polarised): from 33 s (25 k-points) to 72 s (18 k-points) on 16 vCPUs (Intel Xeon), summing to 4.7 min.", "UppASD, classical Heisenberg Monte Carlo temperature scan with the model's ground state (1 spin and 3 couplings per cell, supercells of some thousands of spins): 47 s on 16 vCPUs (AMD EPYC).", "Together these used 87 vCPU-minutes."]}}